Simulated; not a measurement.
{"formula": "Fr2NaSbBr6", "space_group": "Fm-3m", "property": "band gap", "method": {"name": "HSE06, without phonons or spin–orbit coupling, but for the values that name the coupling", "program": "dft", "known_error": "In our tests on 31 oxides and halides of Zn, Cd, Ga, In, Ge, Sn or Sb, HSE06's gap was nearly always narrower than the measured one, by 0.55 eV on average."}, "notes": ["The change that spin–orbit coupling makes to the gap is from HSE06 made self-consistent with it.", "The remaining notes are on the crystal's structure and ground state.", "Nearly all the compounds of Fr from which the hull is built are copies of like elements' compounds, so a missing competing phase is likelier than usual."], "structure": {"cell": {"a": 11.287}, "sites": [["Fr", "8c", 0.25, 0.25, 0.25], ["Na", "4a", 0, 0, 0], ["Sb", "4b", 0.5, 0.5, 0.5], ["Br", "24e", 0.2531, 0, 0]], "relaxed_in": "r²SCAN+rVV10", "starting_structure": "a guess, made by putting other elements into another crystal's structure, with its cell estimated from like compounds, by learned potentials and a fit to DFT's volumes"}, "values": {"band_gap_eV": 3.17, "gap_type": "indirect", "valence_top_at": "W", "conduction_bottom_at": "L", "least_direct_gap_eV": 3.41, "least_direct_gap_at": "L", "band_gap_with_spin_orbit_eV": 3.08, "least_direct_gap_with_spin_orbit_eV": 3.31}, "ground_state": {"method": "r²SCAN+rVV10", "program": "dft", "energy_above_hull_meV_per_atom": 10, "band_gap_eV": 2.75, "band_gap_with_spin_orbit_eV": 2.67, "magnetic_order": "none"}, "run_times": {"this_property": ["HSE06 single point with band energies, 2 runs (10 atoms): 16 s (3×3×3 k-mesh, bands at 3 k-points) and 18 s (16 k-points, bands at 2 k-points) on 16 vCPUs (Intel Xeon).", "HSE06+SOC single point with band energies (10 atoms, 16 k-points, bands at 2 k-points): 3.8 min on 32 vCPUs (Intel Xeon).", "Together these used 2.2 vCPU-hours."]}}